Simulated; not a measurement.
{"film": "amorphous In–Ga oxide (In:Ga = 1:2)", "defect": "a doubly ionised oxygen vacancy", "series": "Oxygen vacancies in whole cells of amorphous In–Ga–Zn oxides, from film to film", "method": "Plane-wave PAW DFT in our DFT code, at the one k-point (¼, ¼, ¼) and at the film's own fixed lattice. r²SCAN found the structures, with the middle of a smooth cutoff at 330 eV in the searches and then at 540 eV. HSE06, DD-PBE0 and HISS are single points at those structures, at 510 eV. DD-PBE0 has 1/ε∞ = 0.284 of exact exchange, by the film's calculated ε∞, and HISS is a double range-separated hybrid. An even number of electrons was relaxed without spin, and then tested for a lower magnetic state in r²SCAN, but not in the hybrids. \"HSE06, relaxed\" has each structure converged again in HSE06. The search alone was at the k-point (½, ½, ½). A site is named by the metals about its O in the perfect film. A vacancy's site is the O's place that is left over when all O are matched to those by the least movement. The vacancy was relaxed at every O, and again with each near O halfway into it. Further starts came from a learned potential, which relaxed nine hard shakes at every O, and annealed the 16 lowest sites for 16 ps at up to 900 K. The neutral vacancy was relaxed at every O and about the lowest ionised forms, with metals drawn together, but had no anneal of its own, which may raise the level. A neutral form counts only if it keeps its electrons, though one that gives them to the conduction band may lie lower. A minimum or a hop wasn't kept if its atoms that move over 0.5 Å (16 or more, for a neutral form) form a chain across the cell, and so join their own images. A glass can relax for good when it's disturbed. So at low or limiting minima the defect was undone and the film relaxed, and any gain of over 0.05 eV was added back there, and at each minimum that is nearer to that film than to the first. That test can miss a gain, so a low site may still owe some of its depth to one. It can also find a gain that a form hadn't taken, which puts that form too high. A vacancy's O was put back in its own place and in other holes, 24 of them for the lowest sites. Hops between those minima were then tried in rounds, the likeliest to carry the flow first, by nudged elastic bands, and each saddle was converged and relaxed down both sides. It gets the lesser of their gains, and lies no lower than either. A converged elastic band also joins its own ends, at its top, and a low one that failed to was run longer, with twice the images. A band can step over a narrow saddle or a gain, or pass through a minimum or a hop that spans the cell, and so may join its ends too low. A minimum's chain across the cell was counted from the first film. But once the search had ended, up to two refused minima of charge +2 were tested further, if they lay over 0.05 eV under the lowest and had no chain as counted from a film that had relaxed for good. Each was kept if it stayed that low after more tests for a gain, and also after allowing for its change against plain vacancies in a cell four times as large. A gain that those tests found was also added back at any kept minimum that is nearer to its film than to every earlier one. The long-range barrier is the top of the lowest way that was found from a site to its own periodic image, over the cell's lowest site, without the zero-point energy. The diffusivity D is that of one defect in equilibrium on the whole periodic network, as the mean of three axes. The search aims at the lowest way in any direction, so D is often that of one channel, which repeats from cell to cell. Rates are from harmonic transition-state theory with quantum modes and no thermal expansion, times Skodje and Truhlar's tunnelling factor for a parabolic barrier. A prefactor is one saddle's rate divided by exp(−barrier/kT), so it includes the zero-point energy, which the barrier leaves out. Every method's rate has r²SCAN's prefactor, in which any other mode within 15 cm⁻¹ of zero counts as 15. The modes are the whole cell's, at the search's settings. A site's share of the time includes its vibrations' free energy, and a rate from the lowest site counts only for that site's share. Only the sites and saddles that matter most were converged at 540 eV, and have their own hybrids and modes. The rest keep the search's energies, moved as those moved on average, though a hybrid can reorder them by a few tenths of an eV. A linear fit of ours, of the hybrids' energies to interatomic distances, then picked any further minima of charge +2 that a hybrid might put under the lowest, and up to three of those were converged too. One was passed over if it lay in another relaxed film, or if its own or a neighbour's undoing showed a gain in r²SCAN, or by that fit one of over half its depth in a hybrid. No value is the fit's. It also picked saddles to converge, where their assumed heights made a hybrid's way across seem too low or too high. A step's free energy is never taken as lower than that of either end. Where unconverged minima more than halved D in that way, the weightiest were converged too. A missed hop would make D too low, and a missed deeper site too high. A real film also has rarer and deeper sites than one cell, and other defects that trap, so fewer defects should move more slowly there. A formation energy has the Fermi level at the same method's conduction edge, with the atoms at rest, counts O from ½O₂ and H from ½H₂, and has Kumagai and Oba's correction for a charge's images, as the mean over the cell's converged structures at that charge. The level is the Fermi level at which the lowest forms that were found at the two charges tie, wherever they lie in the cell. It's counted from that edge, so one in the gap is negative. D is the vacancy's, as the net flow of O that it carries, and not a tracer's. D at the edge is for the Fermi level at the conduction edge, if the ionised vacancy freely becomes the cell's lowest neutral one, which is assumed not to move. That one's hops would raise it, and a lower neutral form would lower it. It leaves out the charge +1, and the change in vibrations between those two. In, Ga and Zn count as bonded to O within 2.65, 2.35 and 2.5 Å, and to H within 2.45, 2.2 and 2.25. A bond to O is broken or made if it passes that by 0.15 Å on both sides.", "film's_making": "The film is modelled by 8 cubic, periodic and stoichiometric cells of 180 atoms, with no surface and no hydrogen of their own. A learned potential cooled each from a melt, at 10 K/ps from 1,900 to 700 K, at no pressure. r²SCAN relaxed the cells to zero pressure, though a cube keeps a shear stress of about 1 GPa, and aged them: it put a vacancy (neutral, and +2) or a proton at each O, or a hydride beside each metal atom, relaxed, undid that and relaxed again, and kept any form that was over 0.04 eV lower with no O–O or metal–metal bond. A wider search can still find lower ones. A sputtered or ALD film isn't made so, and its structure may differ.", "known_errors": "An ionised vacancy's change fills much of so small a cell, so one cell's figures are rough. In six cells of different compositions, r²SCAN's search went on with more starts at every O, about 65% more hops and a longer anneal at 1,000 K. That found a lower way across in three, by 0.10 to 0.32 eV, and moved the barrier by 0.13 eV (root mean square; 9%) and D at 300 °C by 0.9 of a decade. In 12 cells the lowest site and the two weightiest saddles were converged again in a cell eight times as large, in r²SCAN at the lower cutoff and with no new search. The heights of 19 saddles moved by 0.27 eV (root mean square; 19% of the mean barrier), and by up to 0.8, while 5 didn't converge. None of those cells was of lowered density. A minimum that is nearer to several relaxed films than to the first takes the greatest of their gains, which may be too much. At the search's own sites every method takes r²SCAN's gain, which the lowest has in about a third of the cells. Some of a site's depth in a hybrid may be a gain of the film's that r²SCAN lacks. The remaining tests were of single hops in such films. At the full cutoff and with opposite finite differences, 12 hops' r²SCAN prefactors moved by 0.08 of a decade (root mean square; 20%), but the harmonic approximation itself wasn't tested. At the same structures, 31 r²SCAN barriers differed in VASP by 0.05 eV (root mean square; 6%). Against the RPA at the same structures, 36 barriers of defects with H were on average 12% lower in r²SCAN, and 7 to 8% in HSE06 and DD-PBE0, while HISS's scattered by 12%. For 24 of bare vacancies, the root mean square difference was 5% in HSE06 and DD-PBE0, 10% in r²SCAN and 14% in HISS.", "lab_check": "We found no measured barrier or rate that is known to be this defect's, so these values are unchecked. Models of films' anneals and transistors' drift that were built on like calculations have missed their tests against measurements.", "cell": {"name": "cell 8", "atoms": "In24 Ga48 O108", "side_Å": 13.18, "film's_density_g/cm³": 5.82, "defects_per_cm³": "4e+20"}, "search": "821 relaxations and 630 tried hops gave 501 minima and 262 saddles that were kept. Of those, 2 sites and 10 tops were converged at 540 eV and kept, which in r²SCAN at 300 °C have 94% of the defect's time and 82% of the resistance. The main ones are given.", "lowest_sites": [{"site": "O 100 (InGa2)", "film's_change": {"furthest_move": "O by 0.86 Å", "move_over_0.5_Å": "1 O", "bonds_broken": "2 Ga–O"}, "over_the_lowest_eV": {"r²SCAN": 0.0, "HSE06": 0.0, "DD-PBE0": 0.0, "HISS": 0.0, "HSE06, relaxed": 0.0}, "share_of_the_defect's_time_in_r²SCAN": {"100 °C": "62%", "400 °C": "45%"}, "notes": ["Here or in a minimum beside it the film itself has relaxed for good, for which 0.18 eV, from the search, was added to every method's energy."]}, {"site": "O 100 (InGa2)", "film's_change": {"furthest_move": "O by 1.03 Å", "move_over_0.5_Å": "3 O", "bonds_broken": "1 In–O and 3 Ga–O", "bonds_made": "1 In–O and 1 Ga–O"}, "over_the_lowest_eV": {"r²SCAN": 0.05, "HSE06": 0.1, "DD-PBE0": 0.11, "HISS": 0.14, "HSE06, relaxed": 0.1}, "share_of_the_defect's_time_in_r²SCAN": {"100 °C": "37%", "400 °C": "46%"}, "notes": ["Here or in a minimum beside it the film itself has relaxed for good, for which 0.06 eV, from the search, was added to every method's energy."]}], "lowest_way_across_in_r²SCAN": {"steps": 18, "sites": "O 99 (InGa2), O 136 (In2Ga), O 84 (In2Ga), O 105 (InGa3), O 134 (In2Ga2), O 144 (In2Ga), O 78 (Ga2), O 100 (InGa2), O 147 (InGa2), O 98 (In3Ga), O 99 (InGa2)"}, "limiting_steps": [{"step": "the film rearranges about the defect", "top": "a saddle", "sites": ["InGa2"], "O_moves_Å": 1.37, "film's_change": {"furthest_move": "O by 1.37 Å", "move_over_0.5_Å": "6 O, 1 In and 4 Ga", "bonds_broken": "3 In–O and 3 Ga–O", "bonds_made": "3 In–O and 2 Ga–O"}, "moving_O's_metals": "Ga at 1.78 Å (5 O), Ga at 1.78 Å (5 O)", "atoms_within_3.5_Å_of_the_moving_O_xyz": "O 0.00 0.00 0.00; Ga -0.87 -1.04 1.15; Ga 0.19 0.27 -1.75; Ga 1.68 -1.86 -0.19; O 1.03 -1.67 1.60; O 1.84 -0.69 -1.73; O -0.14 2.20 -1.56; O -2.65 -0.86 -0.12; O -1.76 0.11 2.31; Ga -0.74 2.81 0.25; O -1.01 -0.89 -2.69; O 0.16 2.49 1.81; O -1.38 -2.80 1.32; O -2.52 2.28 0.35; Ga -0.75 1.48 3.03", "imaginary_wavenumber_cm⁻¹": 145, "over_the_lowest_site_eV": {"HSE06": 2.21, "DD-PBE0": 2.28, "HISS": 2.58, "HSE06, relaxed": 2.19}, "prefactor_from_r²SCAN's_lowest_site_THz": {"100 °C": 1500.0, "200 °C": 1200.0, "300 °C": 1000.0, "400 °C": 970.0}, "share_of_the_network's_resistance_in_r²SCAN": {"100 °C": "54%", "400 °C": "49%"}}, {"step": "the film rearranges about the defect", "top": "a saddle", "sites": ["InGa2"], "O_moves_Å": 0.54, "film's_change": {"furthest_move": "Ga by 1.04 Å", "move_over_0.5_Å": "1 Ga, 1 In and 2 O", "bonds_broken": "1 In–O and 1 Ga–O", "bonds_made": "1 Ga–O"}, "atoms_within_3.5_Å_of_the_moving_O_xyz": "O 0.00 0.00 0.00; In -1.63 -1.27 -0.17; In -0.31 1.38 1.68; In 2.10 -0.62 -0.30; Ga -0.71 0.76 -2.51; O -1.48 -0.90 -2.22; O 0.36 -0.20 2.85; O 1.44 2.38 1.05; O 1.55 -0.62 -2.48; O -3.13 0.02 0.32; O 2.82 0.05 1.79; O 2.00 -2.76 -0.17; O -1.82 -1.82 2.26; O 0.63 1.88 -2.86; Ga -0.09 -1.96 2.89", "imaginary_wavenumber_cm⁻¹": 90, "over_the_lowest_site_eV": {"r²SCAN": 1.92, "DD-PBE0": 2.07, "HISS": 2.26, "HSE06, relaxed": 2.03}, "prefactor_from_r²SCAN's_lowest_site_THz": {"100 °C": 5.6, "200 °C": 5.7, "300 °C": 5.7, "400 °C": 5.7}, "share_of_the_network's_resistance_in_r²SCAN": {"100 °C": "16%", "400 °C": "3%"}, "sets_the_barrier_in": ["r²SCAN"]}, {"step": "O moves into the vacancy", "top": "a saddle", "sites": ["InGa2", "In2Ga2"], "O_moves_Å": 2.3, "film's_change": {"furthest_move": "O by 2.30 Å", "move_over_0.5_Å": "2 O", "bonds_broken": "1 In–O and 2 Ga–O", "bonds_made": "3 Ga–O"}, "imaginary_wavenumber_cm⁻¹": 116, "over_the_lowest_site_eV": {"r²SCAN": 2.13, "HSE06": 2.25, "DD-PBE0": 2.32, "HISS": 2.64, "HSE06, relaxed": 2.25}, "prefactor_from_r²SCAN's_lowest_site_THz": {"100 °C": 1300.0, "200 °C": 1000.0, "300 °C": 880.0, "400 °C": 810.0}, "share_of_the_network's_resistance_in_r²SCAN": {"100 °C": "5%", "400 °C": "11%"}}, {"step": "O moves into the vacancy", "top": "a saddle", "sites": ["InGa2", "Ga3"], "O_moves_Å": 1.63, "film's_change": {"furthest_move": "O by 1.96 Å", "move_over_0.5_Å": "7 O and 2 Ga", "bonds_broken": "2 In–O and 4 Ga–O", "bonds_made": "3 In–O and 3 Ga–O"}, "atoms_within_3.5_Å_of_the_moving_O_xyz": "O 0.00 0.00 0.00; In -1.62 -1.18 -0.43; In 1.94 -0.53 -0.57; In -0.83 1.78 1.01; O 1.11 2.41 0.35; Ga -0.49 -1.10 2.42; O -0.36 -2.47 1.17; O -2.80 0.44 0.20; O -0.56 0.68 2.77; O -1.60 -0.58 -2.44; O 2.41 0.06 1.85; O 1.37 -0.52 -2.75; O 1.97 -2.58 -0.40; Ga -0.93 1.08 -3.01; Ga 2.59 1.82 1.34", "imaginary_wavenumber_cm⁻¹": 61, "over_the_lowest_site_eV": {"r²SCAN": 1.98}, "prefactor_from_r²SCAN's_lowest_site_THz": {"100 °C": 28.0, "200 °C": 28.0, "300 °C": 28.0, "400 °C": 28.0}, "share_of_the_network's_resistance_in_r²SCAN": {"100 °C": "11%", "400 °C": "6%"}, "sets_the_barrier_in": ["HSE06", "DD-PBE0", "HISS", "HSE06, relaxed"]}], "long-range_barrier_eV": {"r²SCAN": 1.92}, "its_range_across_methods": {"eV": 0.23, "percent_of_their_mean": 11}, "that_barrier_plus_the_lowest_site's_formation_energy_eV": {"r²SCAN": 3.82, "HSE06": 4.11, "DD-PBE0": 5.01, "HISS": 5.03, "HSE06, relaxed": 4.16}, "plainly_relaxed_vacancies_over_the_lowest_site_in_r²SCAN_eV": {"least": 0.08, "median": 2.26}, "level_(+2/0)_between_the_lowest_forms,_from_the_conduction_edge_eV": {"r²SCAN": 0.43, "HSE06": 0.16, "DD-PBE0": -0.28, "HISS": -0.17, "HSE06, relaxed": 0.12}, "diffusivity": {"100 °C": {"log10_of_D_in_cm²/s": {"r²SCAN": -26.8, "HSE06": -28.1, "DD-PBE0": -28.4, "HISS": -29.6, "HSE06, relaxed": -28.0}, "range_in_decades": 2.8, "log10_of_D_at_the_edge": {"r²SCAN": -26.8, "HSE06": -28.1, "DD-PBE0": -36.0, "HISS": -34.2, "HSE06, relaxed": -28.0}}, "200 °C": {"log10_of_D_in_cm²/s": {"r²SCAN": -21.1, "HSE06": -22.2, "HSE06, relaxed": -22.1}, "range_in_decades": 2.4, "log10_of_D_at_the_edge": {"r²SCAN": -21.1, "HSE06": -22.2, "DD-PBE0": -28.5, "HISS": -27.1, "HSE06, relaxed": -22.1}}, "300 °C": {"log10_of_D_in_cm²/s": {"r²SCAN": -17.3, "HSE06": -18.3, "DD-PBE0": -18.6, "HISS": -19.6, "HSE06, relaxed": -18.2}, "range_in_decades": 2.2, "log10_of_D_at_the_edge": {"r²SCAN": -17.3, "HSE06": -18.3, "HSE06, relaxed": -18.2}}, "400 °C": {"log10_of_D_in_cm²/s": {"r²SCAN": -14.8, "HSE06": -15.5, "DD-PBE0": -15.9, "HISS": -16.8, "HSE06, relaxed": -15.5}, "range_in_decades": 2.0, "log10_of_D_at_the_edge": {"r²SCAN": -14.8, "HSE06": -15.5, "DD-PBE0": -20.0, "HISS": -19.2, "HSE06, relaxed": -15.5}}}, "Arrhenius_fit_of_D": {"activation_energy_eV": {"r²SCAN": 2.0}, "log10_of_D0_in_cm²/s": {"r²SCAN": 0.2, "HSE06": 0.1, "DD-PBE0": -0.3, "HISS": -0.8, "HSE06, relaxed": 0.1}}, "notes": ["The defect was undone at 54 minima of charge +2, and gains of up to 0.93 eV were added back at 58 of all 501. Without that, r²SCAN's barrier in the search would be 1.86 eV and not 2.00.", "At 540 eV, 2 of the search's low minima became the same structure as another, which is counted once.", "The closing checks raised the way's top by 0.37 eV in r²SCAN, and no other way was tried after that."], "run_times": ["rough r²SCAN relaxations of a search, in our DFT code, 175 runs (180 atoms): 66 to 1,538 s each on 4 vCPUs (AMD EPYC, Intel Xeon).", "rough r²SCAN searches for saddles, from guesses or nudged elastic bands, with their descents, in our DFT code, 330 runs (179 atoms): 133 to 5,779 s each on 4 vCPUs (AMD EPYC, Intel Xeon).", "rough r²SCAN searches for saddles, from guesses or nudged elastic bands, with their descents, in our DFT code, 50 runs (179 atoms): 28 to 133 s each on one H200.", "rough r²SCAN relaxations of a search, in our DFT code, 19 runs (180 atoms): 7 to 25 s each on one H200.", "rough r²SCAN nudged elastic bands with twice the images, and their saddles and descents, in our DFT code, 2 runs (179 atoms): 942 to 1,480 s each on 8 vCPUs (AMD EPYC).", "r²SCAN relaxation and single point, in our DFT code, 4 runs (179 atoms): 208 to 736 s each on 8 vCPUs (AMD EPYC, Intel Xeon).", "single points in HSE06, DD-PBE0, HISS, with the search for lower states, in our DFT code, 14 runs (179 atoms): 40 to 66 s each on one H100.", "HSE06 relaxation and single point, in our DFT code, 4 runs (179 atoms): 25 to 29 s each on one H100.", "the whole cell's rough r²SCAN force constants, by finite differences, in our DFT code, 14 runs (179 atoms): 144 to 185 s each on one H100.", "r²SCAN saddle search and single point, in our DFT code, 10 runs (179 atoms): 208 to 852 s each on 8 vCPUs (AMD EPYC, Intel Xeon).", "HSE06 saddle search and single point, in our DFT code, 10 runs (179 atoms): 31 to 53 s each on one H100.", "the molecule O₂ in each method, in our DFT code (2 atoms): 44 s on one H200."]}